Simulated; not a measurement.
{"material": "amorphous Ge₃₉Se₃₀.₅Te₃₀.₅", "family": "chalcogenide glasses", "design": {"Ge": 39, "As": 0, "Sb": 0, "Si": 0, "Ga": 0, "chalcogens": {"Te": 50, "Se": 50}}, "nominal_atomic_percent": {"Ge": 39, "Se": 30.5, "Te": 30.5}, "method": "One small cell of this glass, which a learned potential quenched from the melt. r²SCAN-D3 in the DFT code relaxed the atoms without spin, in a cell whose volume the potential had set, and HSE06 was run on the result. A gap lies between a cell's highest filled and lowest empty levels at Γ. The gap without tail states leaves about four orbitals per hundred atoms out of each band. The formation energy is from the elements' crystals, with no correction. The quench is many orders of magnitude faster than any real melt's, and the glass has no hydrogen or pores, so a deposited film may be denser or lighter. This composition may crystallise or unmix when it is really melted. In tests r²SCAN-D3 lowered the potential's resting cells by 20 to 75 meV/atom, so the potential's structures are approximate.", "check_against_measurements": "None of these values has been checked against measurements.", "atoms_in_the_cell": {"Ge": 30, "Se": 24, "Te": 24}, "shows_crystalline_order": false, "formation_energy_ev_per_atom": -0.061, "r2scan_gap_ev": 0.253, "r2scan_gap_without_tail_states_ev": 1.153, "hse06_gap_ev": 0.419, "hse06_gap_without_tail_states_ev": 1.549, "relaxation": {"converged": true, "steps": 18, "energy_change_ev": -1.958, "largest_force_left_ev_per_angstrom": 0.039}, "structure_from_the_learned_potential": {"cubic_cell_side_angstrom": 13.49, "positions_angstrom": {"Ge": [[3.644, 2.556, 10.648], [9.624, 1.559, 0.66], [13.14, 11.81, 11.233], [5.427, 7.196, 2.426], [12.314, 8.376, 10.458], [0.057, 9.798, 0.622], [7.872, 10.215, 5.083], [10.124, 13.205, 9.514], [13.319, 2.057, 10.586], [5.669, 9.861, 10.491], [6.273, 1.909, 5.232], [0.709, 3.132, 6.853], [9.482, 0.76, 11.738], [8.749, 4.649, 2.05], [10.645, 3.339, 8.388], [6.25, 12.841, 7.681], [2.87, 12.852, 7.094], [2.805, 9.203, 3.975], [10.216, 1.536, 4.516], [0.801, 7.759, 3.388], [12.543, 4.735, 3.539], [0.779, 7.55, 13.262], [4.755, 12.531, 3.293], [2.86, 6.288, 9.723], [1.999, 9.61, 8.883], [6.171, 1.175, 12.841], [4.998, 6.338, 12.492], [3.823, 4.294, 4.489], [8.399, 11.856, 8.374], [7.811, 7.893, 2.75]], "Se": [[11.957, 11.661, 9.2], [0.622, 7.666, 8.782], [7.312, 1.81, 1.349], [1.794, 10.755, 11.019], [8.556, 4.403, 7.962], [2.922, 7.567, 11.978], [9.467, 6.922, 1.407], [12.523, 6.495, 12.031], [6.335, 4.193, 4.755], [11.739, 10.615, 12.773], [7.971, 0.488, 4.412], [0.01, 0.428, 12.298], [6.319, 1.721, 7.584], [10.525, 1.15, 7.531], [7.828, 9.769, 9.274], [12.516, 4.648, 7.688], [4.039, 2.11, 13.037], [7.415, 1.717, 10.901], [10.655, 3.694, 0.793], [1.238, 6.132, 1.638], [5.067, 5.221, 1.114], [1.457, 10.829, 6.94], [4.178, 1.191, 4.381], [0.041, 6.373, 5.144]], "Te": [[10.988, 3.265, 10.962], [4.343, 8.43, 8.484], [6.782, 8.178, 12.487], [8.294, 7.647, 5.315], [9.873, 11.305, 6.28], [4.376, 12.502, 9.435], [3.085, 4.141, 7.143], [1.839, 11.753, 0.798], [9.933, 4.346, 4.553], [8.033, 10.491, 2.515], [5.89, 12.079, 13.008], [11.023, 0.131, 2.291], [8.663, 6.204, 9.777], [0.223, 2.43, 4.407], [3.988, 9.176, 1.578], [1.423, 4.001, 11.276], [12.336, 9.378, 2.867], [8.605, 11.767, 12.648], [5.42, 11.181, 5.703], [0.684, 0.948, 8.307], [1.989, 11.994, 3.55], [4.381, 7.042, 4.844], [5.346, 4.771, 10.439], [10.618, 7.608, 8.48]]}}, "structure_relaxed_by_dft": {"cubic_cell_side_angstrom": 13.49, "positions_angstrom": {"Ge": [[3.809, 2.533, 10.559], [9.584, 1.356, 0.774], [13.177, 11.942, 11.229], [5.586, 7.288, 2.38], [12.454, 8.624, 10.307], [0.051, 9.841, 0.672], [7.946, 10.204, 5.207], [10.357, 0.02, 9.556], [0.018, 2.163, 10.568], [5.829, 10.044, 10.464], [6.013, 2.014, 5.126], [0.732, 3.206, 6.798], [9.536, 0.243, 11.959], [8.472, 4.492, 2.012], [10.721, 3.333, 8.265], [6.38, 12.995, 7.822], [2.974, 13.256, 7.363], [2.678, 8.805, 3.391], [9.962, 1.647, 4.689], [0.571, 7.501, 3.17], [12.469, 4.386, 3.298], [0.745, 7.596, 13.125], [4.771, 12.348, 3.511], [2.79, 6.216, 9.558], [2.085, 9.629, 8.91], [6.229, 0.989, 12.794], [4.877, 6.41, 12.504], [3.571, 4.626, 4.472], [8.589, 12.041, 8.506], [7.954, 7.886, 2.857]], "Se": [[12.015, 11.738, 9.22], [0.703, 7.73, 8.615], [7.244, 1.257, 1.415], [1.808, 10.831, 11.09], [8.61, 4.418, 8.1], [2.836, 7.69, 11.849], [9.458, 6.742, 1.517], [12.431, 6.735, 11.903], [6.086, 4.334, 4.795], [11.821, 10.838, 12.87], [7.79, 0.628, 4.447], [0.103, 0.531, 12.305], [5.931, 1.807, 7.491], [10.442, 1.2, 7.172], [7.946, 9.862, 9.254], [12.546, 4.715, 7.597], [4.104, 1.917, 12.938], [7.657, 1.482, 10.997], [10.238, 3.609, 0.523], [1.136, 6.059, 1.358], [5.135, 5.287, 1.101], [1.657, 11.128, 7.123], [4.038, 1.157, 4.137], [13.437, 6.116, 4.919]], "Te": [[11.117, 3.149, 10.831], [4.435, 8.442, 8.74], [6.726, 8.219, 12.408], [8.251, 7.633, 5.459], [9.9, 11.441, 6.331], [4.452, 12.626, 9.563], [3.06, 4.256, 7.133], [1.841, 11.736, 1.136], [9.923, 4.242, 4.481], [8.116, 10.493, 2.645], [5.833, 11.864, 12.863], [11.01, 0.262, 2.664], [8.854, 6.176, 9.907], [0.21, 2.233, 4.488], [4.237, 9.257, 1.372], [1.646, 4.008, 11.297], [12.199, 9.239, 2.769], [8.508, 11.309, 12.734], [5.558, 11.179, 5.992], [0.576, 1.012, 8.26], [2.036, 11.374, 3.947], [4.39, 7.357, 4.801], [5.319, 4.857, 10.467], [10.447, 7.912, 8.552]]}}, "run_times": ["a learned potential's quench at 0.5 K/ps in LAMMPS, 4 melts to a run, 4 runs (400 atoms): 5,595 to 7,848 s each on 4 vCPUs (AMD EPYC).", "a learned potential's quench of 6 small cells in LAMMPS (79 atoms): 250 s on 4 vCPUs (AMD EPYC).", "r²SCAN-D3 relaxation, 6 runs (78 to 82 atoms): 123 to 411 s each on 16 vCPUs (AMD EPYC, Intel Xeon).", "r²SCAN-D3 single point, 6 runs (78 to 82 atoms): 11 to 21 s each on 16 vCPUs (AMD EPYC).", "HSE06 single point, 6 runs (78 to 82 atoms): 40 to 85 s each on 16 vCPUs (AMD EPYC, Intel Xeon)."]}